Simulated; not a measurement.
{"formula": "V6InSn", "space_group": "Pm-3", "property": "magnetic ground state among collinear orders", "method": {"name": "r²SCAN", "program": "dft", "known_error": "On metals of V to Ni other than oxides and halides in our tests, it told rightly whether a magnet has a net moment or is an antiferromagnet in 82 of 96, made strong magnets' net moments 14% too large on average, and gave moments to 13 of 22 that have no magnetic order. Its competing phases and elements may have used any of our builds. Put on one zero, their energies agreed within 0.13 meV per atom in nine of ten, but about one magnetic run in fifty ended in another state."}, "notes": ["The moments are spins alone, and a site's is that within a sphere whose radius is about 0.4 of its atom's shortest bond.", "The values with spin–orbit coupling rest on a further run, with no atom moved and the spins started along c. All the others leave it out.", "Plain r²SCAN's moments in the antiferromagnetic metals that we tested were about right where the measured ones are large, but 1 to 2 μB too high where those are about 2 μB or less. Plain r²SCAN also gives moments, small or large, to many metals that have no magnetic order.", "r²SCAN's large moments on V made several metals' volumes over 5% too large in our tests."], "caution": "Some of these results are doubtful; see the notes after them.", "values": {"magnetic_order": "antiferromagnetic", "kind_of_order_is_decided_in_this_method": true, "net_moment_μB_per_formula_unit": 0.0, "site_moments_μB": {"V": [1.58, -1.58]}, "with_spin_orbit": {"sizes_of_spin_moments_μB": {"V": 1.58}}, "without_it_on_the_same_k_points": {"sizes_of_spin_moments_μB": {"V": 1.58}}, "list_of_orders": [{"order": "the ground state's order (spins opposed in all of the V–V pairs at 2.52 Å and half at 3.08 Å)", "energy_meV_per_magnetic_atom": -115}, {"order": "spins opposed in 2/3 of the V–V pairs at 2.52 Å and 2/3 at 3.08 Å", "energy_meV_per_magnetic_atom": -90}, {"order": "spins opposed in half of the V–V pairs at 2.52 Å and half at 3.08 Å (1.1 μB on V)", "energy_meV_per_magnetic_atom": -26}, {"order": "spins opposed in half of the V–V pairs at 2.52 Å and half at 3.08 Å (0.9 μB on V)", "energy_meV_per_magnetic_atom": -17.7}, {"order": "parallel spins (0.3 μB on V)", "energy_meV_per_magnetic_atom": 0}]}, "structure": {"cell": {"a": 5.036}, "sites": [["V", "6f", 0.2506, 0, 0.5], ["In", "1a", 0, 0, 0], ["Sn", "1b", 0.5, 0.5, 0.5]], "relaxed_in": "r²SCAN", "starting_structure": "a guess, made by putting other elements into a known structure and scaling its cell"}, "ground_state": {"method": "r²SCAN", "program": "dft", "energy_above_hull_meV_per_atom": 26}, "notes_on_the_results": {"notes": ["By their coarse meshes of k-points, the list's energies can be several meV off.", "Spins are opposed in all of the V–V pairs at 2.52 Å and in half at 3.08 Å. The spins form alternating (111) layers, 1.5 Å apart.", "This is the lowest state found from 17 collinear starts. The list's distances and energies, per V, are from rougher runs with fewer k-points, on one structure close to the final one. With the two compared states relaxed and with the full k-points, this state lies 92 meV per V below parallel spins. The list leaves out further states, from −6.2 up.", "In its magnetic order, a distortion strains the crystal by up to 0.7% and shifts atoms by up to 0.04 Å, which is averaged out in the structure that is given."]}}